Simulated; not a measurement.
{"reaction": "In(CH3)(NH2)2 + NH3 → In(NH2)3 + CH4", "what": "Protolysis in the gas: the NH2 of NH3 takes the place of CH3 on In, and that leaves with its H.", "about": "One reaction of two uncharged molecules in the gas. The first is a precursor for atomic layer or chemical vapour deposition, a fragment of one or the product of its earlier exchanges, and the other a co-reactant, etchant, by-product or radical that it may meet. Such reactions run where doses overlap, and are only analogues of those on a surface. The reaction was listed by rule, so the same pair may react faster in another way, and its molecules may never have been made. Each is taken as a monomer, though some, such as BH3 and many of Al's, dimerise. Formulas show which atoms are joined, and no multiple bonds.", "method": {"program": "PySCF 2.15.1, in Gaussian basis sets with density fitting. Elements beyond Kr have scalar-relativistic core potentials, and lighter ones no relativity.", "search": "The learned potential OrbMol-v2 searched each molecule's shapes, conformers and spins. It sought the path from random guesses with the bonds half made, and by drawing the free molecules together, and followed each saddle down on both sides. Isomers of one complex are taken to interconvert freely.", "structures": "The lowest few forms of each molecule and the lowest path's saddles were relaxed in ωB97X-D3(BJ), in def2-TZVP with def2-SVP on C and H. So were that path's intermediates, and the reactants' complex and the deepest one where the potential binds them by over 34 kJ/mol, in one whole spin. That functional also gave the harmonic vibrations (by finite differences), the dipoles, the Mayer bond orders and the Hirshfeld charges, whose free atoms are spherical, spin-restricted Hartree–Fock ones.", "energies": "Single points on those structures in def2-TZVPD, with no counterpoise correction. ωB97M-V is the main method, and each molecule has the spin that is lowest in it. Open shells are unrestricted, and so is a singlet saddle, pair's complex or molecule with a partly filled d shell, where ωB97X-D3(BJ) finds that lower. Those states were tested for stability only in that functional, from which the others start. The d⁰ molecules of Cr, Ru and Os were tested too, unless a doubt says otherwise, but are taken as open shells only where all four functionals prefer that by 8 kJ/mol or more, since exact exchange favours it. Other singlet molecules are restricted and untested. r²SCAN has no exact exchange, and usually puts barriers too low. Spin–orbit coupling is left out, but for the levels of free O, OH and halogen atoms, which are from separate first-order PBE0 runs in our DFT code.", "CCSD(T)": "On restricted Hartree–Fock orbitals with a frozen core, in def2-TZVPP, plus MP2's change on going to def2-QZVPP. It isn't extrapolated to a complete basis. Transition metals' outer s and p shells, and the d shells of Ga to Br and In to I, are correlated in these valence bases with no counterpoise correction, which overbinds their saddles and complexes (by up to 26 kJ/mol, or 39%, in a few tests in MP2).", "thermal_terms": "Ideal gases at 1 bar, of rigid rotors with unscaled harmonic vibrations, each in one conformer. The entropy of modes under about 100 cm⁻¹ is damped by Grimme's formula. All the methods share these terms.", "rates": "Transition-state theory from the free reactants over each saddle, with Eckart's tunnelling. That is in series with their meeting, as hard spheres 5 Å across, and with the products' parting, by detailed balance with such a meeting (or for a single product, with its falling apart at kT/h). They're forward rates, in the limit of high pressure, with any complex in a steady state. An error of 10 kJ/mol changes one eightfold at 300 °C. The shared entropies' error can be tenfold too, and isn't in the spread."}, "known_errors": ["Against measurements on small molecules, ωB97M-V missed three of our five marks. Its reaction enthalpies are off by 7 kJ/mol on average (8%) in 27 cases with no transition metal, which passed, and by 20 (24%) in 14 with one, which missed. Its 16 rates of abstraction are off threefold on average, which passed. Its 12 other rates are off twentyfold, and their changes between like cases by 106%, which missed. The worst are its only two of transition metals: Ti(NMe2)4 with NH3 is ten million times too slow, for no known reason, and Fe(CO)4 with H2, which changes spin, 20,000 times too fast. Its 20 activation energies are off by 7 kJ/mol (42%), which missed. In that order CCSD(T), which lacks that Ti case, is off by 6%, 16%, elevenfold, eightfold and 21%. Four more cases have no calculated rate. Nearly all the rates are of silanes and germanes, and none is of Mo, W, Ru, Rh or Ir, nor of an exchange between centres, a silylation, an addition to an oxo or a transfer of O.", "In 47 random cases with a rate, most of them small, a separate search from other random starts gave one over ten times higher in 1 (2%), by 300,000 times, and over ten times lower in 2.", "DFT refines only the potential's lowest saddle for a stage, unless that fails. "], "molecules": {"In(CH3)(NH2)2": {"spin": "singlet", "reacting_bonds": ["In–C 2.13 Å, order 1.06"], "charges_e": ["In +0.65"], "dipole_D": 1.33, "symmetry_number": 1}, "NH3": {"spin": "singlet", "reacting_bonds": ["H–N 1.01 Å, order 1.00"], "dipole_D": 1.7, "symmetry_number": 3}, "In(NH2)3": {"spin": "singlet", "reacting_bonds": ["In–N 2.02 Å, order 1.04"], "charges_e": ["In +0.70"], "dipole_D": 2.59, "symmetry_number": 3}, "CH4": {"spin": "singlet", "reacting_bonds": ["H–C 1.10 Å, order 1.00"], "dipole_D": 0.0, "symmetry_number": 12}}, "reaction_enthalpy_at_298_K_kJ_mol": {"ωB97M-V": -21.0, "PW6B95-D3(BJ)": -22.4, "PBE0-D3(BJ)": -19.3, "r²SCAN-D4": -23.8, "CCSD(T)": -23.2, "range": "4.5 kJ/mol, 21% of their mean size", "signs": "agree"}, "of_which_zero_point_kJ_mol": 0.0, "reaction_entropy_at_298_K_J_mol_K": -26.5, "ωB97M-V_reaction_free_energy_at_1_bar_kJ_mol": {"100 °C": -11.5, "200 °C": -9.4, "300 °C": -7.5, "400 °C": -5.6}, "paths": [{"whole_spin": "singlet", "tries": 208, "path": "The lowest found. A lower one may exist.", "stages": [{"saddle_between": "the reactants' complex and the products' complex, by descents on the potential, whose saddle is like this one", "imaginary_mode_cm-1": "1609i", "enthalpy_over_the_free_reactants_at_298_K_kJ_mol": {"ωB97M-V": 104.4, "PW6B95-D3(BJ)": 105.2, "PBE0-D3(BJ)": 92.7, "r²SCAN-D4": 84.9, "CCSD(T)": 100.9, "range": "20.3 kJ/mol, 21% of their mean size", "signs": "agree"}, "of_which_zero_point_kJ_mol": -5.4, "entropy_at_298_K_J_mol_K": -146.5, "parting": ["In–C 2.47 Å, order 0.50", "H–N 1.32 Å, order 0.42"], "forming": ["In–N 2.17 Å, order 0.58", "H–C 1.43 Å, order 0.48"], "charge_on_the_first_reactants_atoms_e": 0.01, "structure_Å": "In 0.00 0.00 0.00; C -0.77 0.07 2.34; H -1.82 -0.07 2.64; H -0.12 -0.11 3.22; H -0.67 1.15 2.13; N -1.48 0.56 -1.27; H -1.38 1.47 -1.69; H -2.42 0.50 -0.88; N 1.95 0.54 -0.16; H 2.12 1.47 -0.54; H 2.49 0.46 0.69; N -0.24 -2.04 0.71; H -0.98 -2.61 0.32; H 0.59 -2.62 0.83; H -0.54 -1.16 1.64"}], "lowest_complexes_found": [{"what": "the reactants' complex", "enthalpy_over_the_free_reactants_at_298_K_kJ_mol": {"ωB97M-V": -64.3, "PW6B95-D3(BJ)": -58.8, "PBE0-D3(BJ)": -63.9, "r²SCAN-D4": -66.4, "range": "7.6 kJ/mol, 12% of their mean size", "signs": "agree"}, "entropy_at_298_K_J_mol_K": -145.5, "parting": ["In–C 2.14 Å, order 1.05", "H–N 1.01 Å, order 0.97"], "forming": ["In–N 2.36 Å, order 0.32", "H–C 3.71 Å, order 0.00"], "charge_on_the_first_reactants_atoms_e": -0.21}]}], "rates": {"°C": [100, 200, 300, 400], "log10_rate_constant_cm3_per_molecule_and_s": {"ωB97M-V": [-27.7, -24.9, -23.0, -21.5], "PW6B95-D3(BJ)": [-27.8, -25.0, -23.0, -21.6], "PBE0-D3(BJ)": [-26.1, -23.6, -21.9, -20.6], "r²SCAN-D4": [-25.0, -22.8, -21.2, -20.0], "CCSD(T)": [-27.2, -24.5, -22.6, -21.2], "range": [2.8, 2.2, 1.8, 1.6]}, "ωB97M-V_log10_chance_per_collision": [-18.5, -15.7, -13.8, -12.4], "ωB97M-V_limited_at_300_°C_by": "a saddle", "ωB97M-V_tunnelling_factor_at_the_highest_saddle": [9.7, 3.4, 2.2, 1.7]}, "run_times": ["search over shapes, conformers and spins, with the learned potential OrbMol-v2, 4 runs (4 to 11 atoms): 9 to 36 s each on 4 vCPUs (AMD EPYC, Intel Xeon).", "ωB97X-D3(BJ) relaxations and vibrations, and single points in four functionals, in PySCF, 2 runs (10 to 11 atoms): 198 to 290 s each on 8 vCPUs (AMD EPYC).", "ωB97X-D3(BJ) relaxations and vibrations, and single points in four functionals, in PySCF, 2 runs (4 to 5 atoms): 15 to 16 s each on 4 vCPUs (AMD EPYC).", "search for a reaction's path, with the learned potential OrbMol-v2, 2 runs (15 atoms): 345 to 393 s each on 16 vCPUs (AMD EPYC).", "ωB97X-D3(BJ) saddle search and vibrations, and single points in four functionals, in PySCF (15 atoms): 320 s on 8 vCPUs (AMD EPYC).", "ωB97X-D3(BJ) relaxation of a complex, its vibrations, and single points in four functionals, in PySCF (15 atoms): 1,583 s on 8 vCPUs (AMD EPYC).", "CCSD(T) in a triple-zeta basis, and MP2 in that and a quadruple-zeta one, in PySCF (15 atoms): 1,574 s on 16 vCPUs (Intel Xeon).", "CCSD(T) in a triple-zeta basis, and MP2 in that and a quadruple-zeta one, in PySCF, 2 runs (10 to 11 atoms): 286 to 590 s each on 8 vCPUs (AMD EPYC, Intel Xeon).", "CCSD(T) in a triple-zeta basis, and MP2 in that and a quadruple-zeta one, in PySCF, 2 runs (4 to 5 atoms): 7 to 8 s each on 4 vCPUs (AMD EPYC)."]}